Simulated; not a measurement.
{"subject": "Segregation of Ru to the Σ17 (530)[001] symmetric tilt boundary of Mo (bcc)", "series": ["Guests at the Σ17 (530)[001] symmetric tilt boundary of Mo (bcc), in which the guest changes", "Ru at the grain boundaries of Mo (bcc), in which the boundary changes", "Ru at the Σ17 (530)[001] symmetric tilt boundary of bcc metals, in which the host changes"], "method": "Plane-wave PAW r²SCAN, at a cutoff of 450 eV, with no spin–orbit coupling, zero-point energy or entropy. The periodic cell has 144 sites and one guest for every 0.87 nm² of the boundary, 9.5 Å from its images. Its size is fixed, and its second boundary, whose atoms are held, is 13.2 Å away. The learned potential PET-MAD proposed forms at the boundary from 22 starts. r²SCAN relaxed 6 of those forms, mostly the likeliest to be lowest. The perfect crystal, in a cell of 128 sites, was searched likewise. The starts had the guest both on sites and in holes, and an atom that it replaces goes to the perfect crystal. A guest beside a vacancy wasn't tried, and a large one may lie lower there. Relaxations ran to 0.015 eV/Å, looser than the program's default, on 4 k-points with a Gaussian smearing of 0.25 eV. Each energy is a single point on 25 k-points, at a smearing of 0.15 eV, with a search for lower electronic states, extrapolated to no smearing. In those the program solves a few k-points and interpolates to the rest, which isn't its default, and the search's trials take a coarser mesh. The other cells' meshes are about as dense. The other methods are such single points on r²SCAN's lowest structures, scaled to their own volume of Mo: PBEsol (360 eV, lengths × 0.9932) and RPBE (360 eV, lengths × 1.008). Neighbours are an element's atoms up to 1.25 times as far as its nearest. A segregation energy is a form's energy less that of the guest's lowest form in the perfect crystal, so a negative one means that the boundary binds it. Whether the guest would dissolve or precipitate isn't tested.", "known_errors": "In our tests on 14 cases in metals, twice the area moved the lowest segregation energy by 0.04 eV on average (6% of the mean size, and at most 0.20 eV), and the change in the work of separation by 0.05 eV on average (5% of the mean size, and at most 0.39 eV). Harder searches on other potentials found a form over 0.05 eV lower, in the bulk or at the boundary, in none of 40 random cases, and on the faces in 1 of 40.", "lab_check": "This sort missed its lab check, of segregation energies in metals. Differences between guests' enthalpies in one metal were off by 0.43 eV, or 139% of their measured size. The median of three of our higher-energy boundaries stood for a polycrystal. Ours is the lowest site's energy at 0 K, while a measurement is made hot, and averages over many sites.", "clean_boundary": {"method": "r²SCAN", "crystal": "bcc", "sigma": 17, "disorientation_deg": 28.07, "energy_J_m2": 2.053, "excess_volume_A": 0.22, "work_of_separation_J_m2": 4.55, "roomiest_hole_radius_A": 2.0, "roomiest_hole_radius_in_the_bulk_A": 1.76, "repeat_in_coincidence_cells": 1, "found_by": "A search of 2,924 trials on interatomic potentials, ranked by the learned PET-MAD, varied the grains' slide, the boundary's number of atoms and its repeat, at the crystal's composition. r²SCAN relaxed the lowest candidates, and this is the lowest of those that ended soundly, or the simplest that ties with it."}, "in_the_perfect_crystal": [{"form": "in place of Mo", "r²SCAN": {"site_without_the_guest": {"neighbours": "14 Mo at a mean 2.91 Å", "Voronoi_volume_A3": 15.6}, "guest_to_neighbours_A": {"Mo": [2.74, 2.74, 2.74, 2.74, 2.74, 2.74, 2.74, 2.74, 3.12, 3.12, 3.12, 3.12, 3.12, 3.12]}, "guest_Voronoi_volume_A3": 15.7, "largest_move_of_the_host_A": 0.03, "guest_Bader_charge_e": -0.86}}], "at_the_boundary": [{"form": "in place of Mo, 0.5 Å from the plane", "such_places_per_nm2": 6.91, "r²SCAN": {"site_without_the_guest": {"neighbours": "8 Mo at a mean 2.73 Å", "Voronoi_volume_A3": 15.9}, "guest_to_neighbours_A": {"Mo": [2.46, 2.47, 2.67, 2.67, 2.8, 2.85, 2.92, 2.99, 3.01]}, "guest_Voronoi_volume_A3": 15.8, "largest_move_of_the_host_A": 0.2, "guest_Bader_charge_e": -0.9, "segregation_energy_eV": -1.11}}, {"form": "in place of Mo, 1.6 Å from the plane (the tightest site)", "such_places_per_nm2": 6.91, "r²SCAN": {"site_without_the_guest": {"neighbours": "8 Mo at a mean 2.71 Å", "Voronoi_volume_A3": 15.4}, "guest_to_neighbours_A": {"Mo": [2.44, 2.53, 2.61, 2.69, 2.72, 2.75, 2.94, 2.96, 3.01]}, "guest_Voronoi_volume_A3": 15.4, "largest_move_of_the_host_A": 0.23, "guest_Bader_charge_e": -0.9, "segregation_energy_eV": -0.77}}, {"form": "in place of Mo, 1.9 Å from the plane", "such_places_per_nm2": 6.91, "r²SCAN": {"site_without_the_guest": {"neighbours": "14 Mo at a mean 2.96 Å", "Voronoi_volume_A3": 16.7}, "guest_to_neighbours_A": {"Mo": [2.64, 2.66, 2.75, 2.75, 2.79, 2.85, 2.89, 2.93, 3.09, 3.17, 3.17, 3.21, 3.22]}, "guest_Voronoi_volume_A3": 16.8, "largest_move_of_the_host_A": 0.13, "guest_Bader_charge_e": -0.78, "segregation_energy_eV": -0.51}}, {"form": "in place of Mo, 0.7 Å from the plane (the roomiest site)", "such_places_per_nm2": 6.91, "r²SCAN": {"site_without_the_guest": {"neighbours": "13 Mo at a mean 2.99 Å", "Voronoi_volume_A3": 17.6}, "guest_off_that_site_A": 0.33, "guest_to_neighbours_A": {"Mo": [2.67, 2.67, 2.72, 2.73, 2.75, 2.79, 2.96, 2.98, 2.99, 3.15, 3.23, 3.26]}, "guest_Voronoi_volume_A3": 17.0, "largest_move_of_the_host_A": 0.16, "guest_Bader_charge_e": -0.75, "segregation_energy_eV": -0.44}}, {"form": "in place of Mo, 2.6 Å from the plane", "such_places_per_nm2": 6.91, "r²SCAN": {"site_without_the_guest": {"neighbours": "12 Mo at a mean 2.85 Å", "Voronoi_volume_A3": 15.5}, "guest_to_neighbours_A": {"Mo": [2.46, 2.56, 2.62, 2.67, 2.68, 2.72, 2.94, 2.94, 3.04]}, "guest_Voronoi_volume_A3": 15.2, "largest_move_of_the_host_A": 0.41, "guest_Bader_charge_e": -0.91, "segregation_energy_eV": -0.38}}, {"form": "in place of Mo, 3.0 Å from the plane", "such_places_per_nm2": 6.91, "r²SCAN": {"site_without_the_guest": {"neighbours": "14 Mo at a mean 2.93 Å", "Voronoi_volume_A3": 16.2}, "guest_to_neighbours_A": {"Mo": [2.65, 2.74, 2.75, 2.76, 2.79, 2.8, 2.92, 2.98, 3.02, 3.11, 3.14, 3.15, 3.19, 3.2]}, "guest_Voronoi_volume_A3": 16.5, "largest_move_of_the_host_A": 0.24, "guest_Bader_charge_e": -0.8, "segregation_energy_eV": -0.37}}], "lowest_form": {"segregation_energy_eV": {"r²SCAN": -1.11, "PBEsol": -1.03, "RPBE": -1.02}, "agreement": "The methods agree on the sign. In r²SCAN, PBEsol and RPBE the boundary binds the guest. They span 0.09 eV, or 8% of the largest."}, "cohesion": {"method": "The cell is parted at the weakest cut that was found for the clean boundary (others may be as weak) by 13 Å of vacuum, with a dipole correction, and relaxed. The change in the work of separation is the guest's energy on the faces less that in its lowest form at the boundary (Rice and Wang's measure), so a positive one strengthens it and a negative one embrittles it. This is ideal brittle parting, with no plasticity, and it matters only as far as the guest gathers there. r²SCAN relaxed 3 of the potential's forms on the faces.", "lab_check": "This sort passed its lab check, of the sign of a guest's effect on cohesion in metals. Most of those measurements are loose, and the size of the change is unchecked.", "with_the_guest_in_its_lowest_form_on_or_just_under_either_face": {"form": "added, 0.4 Å beyond the outermost plane of a face", "r²SCAN": {"guest_to_neighbours_A": {"Mo": [2.48, 2.48, 2.63, 2.64, 2.79]}, "largest_move_of_the_host_A": 0.1, "guest_Bader_charge_e": -0.8, "change_in_work_function_eV": 0.03, "segregation_energy_eV": -0.96}, "change_in_work_of_separation_eV_per_guest": {"r²SCAN": 0.15, "PBEsol": 0.2, "RPBE": 0.07}, "at_this_coverage": {"r²SCAN": {"J_m2": 0.03, "percent_of_the_clean_work": 0.6}}, "agreement": "The methods agree on the sign. In r²SCAN, PBEsol and RPBE it raises the work of separation of the boundary. They span 0.13 eV, or 65% of the largest."}, "with_the_guest_left_where_that_cut_finds_it": {"form": "in place of Mo, in the outermost plane of a face", "r²SCAN": {"site_without_the_guest": {"neighbours": "7 Mo at a mean 2.79 Å"}, "guest_to_neighbours_A": {"Mo": [2.55, 2.56, 2.57, 2.57, 2.82, 3.12, 3.12]}, "largest_move_of_the_host_A": 0.05, "guest_Bader_charge_e": -0.76, "change_in_work_function_eV": 0.03, "segregation_energy_eV": -0.93}, "change_in_work_of_separation_eV_per_guest": {"r²SCAN": 0.18, "PBEsol": 0.17, "RPBE": 0.11}, "at_this_coverage": {"r²SCAN": {"J_m2": 0.03, "percent_of_the_clean_work": 0.7}}, "agreement": "The methods agree on the sign. In r²SCAN, PBEsol and RPBE it raises the work of this parting, which isn't the easiest. They span 0.07 eV, or 39% of the largest."}}, "structure": {"about": "The lowest form at the boundary, relaxed in r²SCAN, in Å, from the guest outwards. The boundary is normal to z.", "cell": [[9.452, 0.0, 0.0], [4.726, 9.186, 0.0], [0.0, 0.0, 26.369]], "atoms": "Ru 0.00 0.00 0.00; Mo -1.28 0.35 2.07; Mo 1.32 0.52 -2.03; Mo -1.61 -2.12 -0.13; Mo 1.60 -2.14 0.07; Mo -1.83 0.50 -2.06; Mo 1.87 0.34 2.12; Mo 0.62 2.54 1.29; Mo -0.48 2.64 -1.33; Mo -0.28 -1.67 -2.49; Mo 0.33 -1.81 2.49; Mo 3.10 0.06 0.01; Mo -3.16 0.08 0.01; Mo -2.53 2.57 1.31; Mo 2.67 2.67 -1.37; Mo 2.86 -1.66 -2.49; Mo -2.81 -1.81 2.48; Mo 0.39 0.90 4.16; Mo -0.34 1.06 -4.14; Mo -0.54 -4.36 -1.06; Mo -3.44 -1.67 -2.50; Mo 0.65 -4.45 1.07; Mo 3.49 -1.81 2.50; Mo 3.78 2.55 1.29; Mo -1.11 3.03 3.60; Mo -4.44 0.34 2.11; Mo 4.47 0.51 -2.05; Mo 1.23 -1.10 -4.69; Mo 1.19 3.20 -3.62; Mo -1.17 -1.29 4.70; Mo 1.18 -3.78 -3.10; Mo -2.74 0.90 4.16; Mo 2.04 3.02 3.60; Mo 2.81 1.07 -4.15; Mo -1.10 -3.96 3.12; Mo -1.92 -1.10 -4.69; Mo -4.74 -2.12 -0.06; Mo -1.95 3.19 -3.61; Mo -2.51 -4.46 1.08; Mo 1.98 -1.29 4.71; Mo -1.97 -3.78 -3.10; Mo 2.05 -3.95 3.12; Mo -3.50 1.07 -4.15; Mo 3.55 0.90 4.18; Mo -3.68 -4.38 -1.06; Mo -0.36 -3.25 -5.24; Mo 0.43 -3.44 5.24; Mo 4.35 3.20 -3.62; Mo -4.32 -1.29 4.71; Mo 5.82 2.67 -1.36; Mo -1.16 1.42 6.33; Mo -4.25 -3.95 3.12; Mo 1.23 1.62 -6.32; Mo 2.79 -3.25 -5.24; Mo 2.00 1.42 6.33; Mo -1.92 1.62 -6.32; Mo 0.43 3.57 5.77; Mo -2.72 -3.44 5.24; Mo -0.35 -0.54 -6.85; Mo -0.36 3.77 -5.76; Mo 0.42 -0.75 6.85; Mo -5.07 -1.10 -4.69; Mo 5.19 3.03 3.60; Mo -5.12 -3.79 -3.09; Mo -3.51 -3.25 -5.24; Mo -5.66 -4.46 1.07; Mo -2.72 3.58 5.78; Mo -2.73 -0.75 6.85; Mo 2.80 -0.54 -6.85; Mo 2.79 3.78 -5.76; Mo 3.58 3.58 5.78; Mo -3.50 -0.54 -6.85; Mo 3.57 -0.75 6.86; Mo 4.38 1.62 -6.32; Mo 1.21 -2.69 -7.40; Mo -1.15 -2.91 7.41; Mo -1.94 -2.69 -7.40; Mo -6.82 -4.38 -1.08; Mo 2.00 -2.91 7.41; Mo 5.15 1.42 6.33; Mo -5.87 -3.44 5.24; Mo 0.42 1.95 8.49; Mo -0.33 2.19 -8.46; Mo -1.15 4.11 7.94; Mo -4.30 -2.91 7.41; Mo 1.24 -0.01 -9.00; Mo 5.94 3.78 -5.76; Mo -1.15 -0.22 9.03; Mo 1.22 4.33 -7.94; Mo -2.73 1.95 8.49; Mo 2.00 4.11 7.94; Mo 2.82 2.19 -8.46; Mo -1.91 -0.01 -9.00; Mo 2.00 -0.22 9.03; Mo -1.93 4.33 -7.94; Mo -5.09 -2.69 -7.40; Mo -3.49 2.19 -8.46; Mo 3.57 1.95 8.49; Mo -0.42 -2.12 -9.60; Mo 0.45 -2.37 9.55; Mo -4.30 -0.22 9.03; Mo 4.39 -0.01 -9.00; Mo 4.37 4.33 -7.94; Mo -2.70 -2.36 9.55; Mo 2.73 -2.12 -9.60; Mo 5.15 4.11 7.94; Mo -3.57 -2.12 -9.60; Mo 1.15 -4.32 -10.06; Mo -1.21 2.49 10.69; Mo -0.21 0.59 -11.04; Mo 1.32 2.73 -10.70; Mo -1.12 -4.57 10.08; Mo -2.00 -4.32 -10.06; Mo 1.94 2.49 10.69; Mo 0.36 0.30 11.14; Mo -1.83 2.73 -10.70; Mo 2.03 -4.57 10.08; Mo 2.94 0.59 -11.04; Mo -5.85 -2.37 9.55; Mo -2.79 0.30 11.14; Mo -3.36 0.59 -11.04; Mo 3.51 0.30 11.14; Mo -4.27 -4.57 10.08; Mo 4.47 2.73 -10.70; Mo -1.04 -1.86 11.78; Mo 5.09 2.49 10.69; Mo -5.15 -4.32 -10.06; Mo 2.11 -1.86 11.78; Mo 0.91 -1.65 -11.99; Mo -2.24 -1.65 -11.99; Mo -4.19 -1.86 11.78; Mo -0.62 -3.85 -12.12; Mo 0.58 -4.00 12.12; Mo 2.53 -3.85 -12.12; Mo -2.57 -4.00 12.12; Mo -5.39 -1.65 -11.99; Mo -1.41 0.74 -13.17; Mo -3.77 -3.85 -12.12; Mo 1.74 0.74 -13.17; Mo 0.12 2.95 13.08; Mo -3.03 2.95 13.08; Mo 3.27 2.95 13.08; Mo -5.73 -4.00 12.12; Mo 4.89 0.74 -13.17"}, "run_times": ["relaxations with the learned potential PET-MAD, which propose the guest's sites, 3 runs (128 to 144 atoms): 114 to 161 s each on 16 vCPUs (AMD EPYC).", "r²SCAN relaxation, 12 runs (128 to 144 atoms): 177 to 1,092 s each on 8 vCPUs (AMD EPYC, Intel Xeon).", "r²SCAN single point, with a search for lower electronic states, in the DFT code, 8 runs (128 to 144 atoms): 340 to 1,552 s each on 16 vCPUs (AMD EPYC, Intel Xeon).", "r²SCAN single point, with a search for lower electronic states, in the DFT code, 2 runs (128 to 144 atoms): 47 to 78 s each on one H200.", "PBEsol stresses of the perfect crystal, for its lattice, in the DFT code (1 atoms): 5 s on 16 vCPUs (AMD EPYC).", "PBEsol single point, with a search for lower electronic states, in the DFT code, 2 runs (128 atoms): 25 to 27 s each on one H200.", "RPBE stresses of the perfect crystal, for its lattice, in the DFT code (1 atoms): 4 s on 16 vCPUs (AMD EPYC).", "RPBE single point, with a search for lower electronic states, in the DFT code, 2 runs (128 atoms): 15 to 18 s each on one H200.", "PBEsol single point, with a search for lower electronic states, in the DFT code, 4 runs (144 to 145 atoms): 24 to 34 s each on one H100.", "PBEsol single point, with a search for lower electronic states, in the DFT code (144 atoms): 487 s on 16 vCPUs (Intel Xeon).", "RPBE single point, with a search for lower electronic states, in the DFT code, 5 runs (144 to 145 atoms): 24 to 38 s each on one H100.", "r²SCAN relaxation, in which at least one calculation stopped for want of memory: 581 s on 8 vCPUs (AMD EPYC).", "r²SCAN relaxation (144 atoms): 20 s on one H200.", "r²SCAN relaxation, 4 runs (144 to 145 atoms): 15 to 19 s each on one H100.", "r²SCAN single point, with a search for lower electronic states, in the DFT code, 2 runs (144 to 145 atoms): 85 to 89 s each on one H100."]}